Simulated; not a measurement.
{"reaction": "Mo(C6H6)(CO)2 + H2O → MoH(C6H6)(OH)(CO)2", "what": "Oxidative addition in the gas: the metal inserts into the O–H bond of H2O.", "abbreviations": {"C6H6": "benzene, C6H6"}, "about": "One reaction of two uncharged molecules in the gas. The first is a precursor for atomic layer or chemical vapour deposition, a fragment of one or the product of its earlier exchanges, and the other a co-reactant, etchant, by-product or radical that it may meet. Such reactions run where doses overlap, and are only analogues of those on a surface. The reaction was listed by rule, so the same pair may react faster in another way, and its molecules may never have been made. Each is taken as a monomer, though some, such as BH3 and many of Al's, dimerise. Formulas show which atoms are joined, and no multiple bonds.", "method": {"program": "PySCF 2.15.1, in Gaussian basis sets with density fitting. Elements beyond Kr have scalar-relativistic core potentials, and lighter ones no relativity.", "search": "The learned potential OrbMol-v2 searched each molecule's shapes, conformers and spins. It sought the path from random guesses with the bonds half made, and by drawing the free molecules together, and followed each saddle down on both sides. Isomers of one complex are taken to interconvert freely.", "structures": "The lowest few forms of each molecule and the lowest path's saddles were relaxed in ωB97X-D3(BJ), in def2-TZVP with def2-SVP on C and H. So were that path's intermediates, and the reactants' complex and the deepest one where the potential binds them by over 34 kJ/mol, in one whole spin. That functional also gave the harmonic vibrations (by finite differences), the dipoles, the Mayer bond orders and the Hirshfeld charges, whose free atoms are spherical, spin-restricted Hartree–Fock ones.", "energies": "Single points on those structures in def2-TZVPD, with no counterpoise correction. ωB97M-V is the main method, and each molecule has the spin that is lowest in it. Open shells are unrestricted, and so is a singlet saddle, pair's complex or molecule with a partly filled d shell, where ωB97X-D3(BJ) finds that lower. Those states were tested for stability only in that functional, from which the others start. The d⁰ molecules of Cr, Ru and Os were tested too, unless a doubt says otherwise, but are taken as open shells only where all four functionals prefer that by 8 kJ/mol or more, since exact exchange favours it. Other singlet molecules are restricted and untested. r²SCAN has no exact exchange, and usually puts barriers too low. Spin–orbit coupling is left out, but for the levels of free O, OH and halogen atoms, which are from separate first-order PBE0 runs in our DFT code.", "thermal_terms": "Ideal gases at 1 bar, of rigid rotors with unscaled harmonic vibrations, each in one conformer. The entropy of modes under about 100 cm⁻¹ is damped by Grimme's formula. All the methods share these terms.", "rates": "Transition-state theory from the free reactants over each saddle, with Eckart's tunnelling. That is in series with their meeting, as hard spheres 5 Å across, and with the products' parting, by detailed balance with such a meeting (or for a single product, with its falling apart at kT/h). They're forward rates, in the limit of high pressure, with any complex in a steady state. An error of 10 kJ/mol changes one eightfold at 300 °C. The shared entropies' error can be tenfold too, and isn't in the spread."}, "known_errors": ["Against measurements on small molecules, ωB97M-V missed three of our five marks. Its reaction enthalpies are off by 7 kJ/mol on average (8%) in 27 cases with no transition metal, which passed, and by 20 (24%) in 14 with one, which missed. Its 16 rates of abstraction are off threefold on average, which passed. Its 12 other rates are off twentyfold, and their changes between like cases by 106%, which missed. The worst are its only two of transition metals: Ti(NMe2)4 with NH3 is ten million times too slow, for no known reason, and Fe(CO)4 with H2, which changes spin, 20,000 times too fast. Its 20 activation energies are off by 7 kJ/mol (42%), which missed. In that order CCSD(T), which lacks that Ti case, is off by 6%, 16%, elevenfold, eightfold and 21%. Four more cases have no calculated rate. Nearly all the rates are of silanes and germanes, and none is of Mo, W, Ru, Rh or Ir, nor of an exchange between centres, a silylation, an addition to an oxo or a transfer of O.", "In 47 random cases with a rate, most of them small, a separate search from other random starts gave one over ten times higher in 1 (2%), by 300,000 times, and over ten times lower in 2.", "DFT refines only the potential's lowest saddle for a stage, unless that fails. "], "molecules": {"Mo(C6H6)(CO)2": {"spin": "singlet", "charges_e": ["Mo +0.32"], "dipole_D": 3.94, "symmetry_number": 1}, "H2O": {"spin": "singlet", "reacting_bonds": ["O–H 0.96 Å, order 1.00"], "dipole_D": 2.05, "symmetry_number": 2}, "MoH(C6H6)(OH)(CO)2": {"spin": "singlet", "reacting_bonds": ["Mo–O 2.07 Å, order 0.96", "Mo–H 1.71 Å, order 0.81"], "charges_e": ["Mo +0.36"], "dipole_D": 4.75, "symmetry_number": 1}}, "the_parted_bond_in_the_product": "O–H 3.54 Å, order 0.00", "reaction_enthalpy_at_298_K_kJ_mol": {"ωB97M-V": -55.8, "PW6B95-D3(BJ)": -41.0, "PBE0-D3(BJ)": -40.0, "r²SCAN-D4": -58.9, "range": "18.9 kJ/mol, 39% of their mean size", "signs": "agree"}, "of_which_zero_point_kJ_mol": 1.1, "reaction_entropy_at_298_K_J_mol_K": -144.1, "ωB97M-V_reaction_free_energy_at_1_bar_kJ_mol": {"100 °C": -1.9, "200 °C": 12.6, "300 °C": 26.8, "400 °C": 40.9}, "paths": [{"whole_spin": "singlet", "tries": 288, "path": "The lowest found. A lower one may exist.", "stages": [{"saddle_between": "the reactants' complex and the product, by descents on the potential, whose saddle is like this one", "imaginary_mode_cm-1": "1180i", "enthalpy_over_the_free_reactants_at_298_K_kJ_mol": {"ωB97M-V": 40.3, "PW6B95-D3(BJ)": 38.2, "PBE0-D3(BJ)": 26.7, "r²SCAN-D4": 4.5, "range": "35.8 kJ/mol, 131% of their mean size", "signs": "agree"}, "of_which_zero_point_kJ_mol": -3.8, "entropy_at_298_K_J_mol_K": -144.4, "parting": ["O–H 1.52 Å, order 0.26"], "forming": ["Mo–O 2.16 Å, order 0.62", "Mo–H 1.71 Å, order 0.46"], "other_bonds_between_the_two": ["C–H 1.65 Å, order 0.23"], "charge_on_the_first_reactants_atoms_e": 0.19, "structure_Å": "Mo 0.00 0.00 0.00; C -1.66 0.99 -1.33; H -1.80 0.83 -2.40; C -0.81 2.06 -0.87; H -0.29 2.67 -1.61; C -0.56 2.25 0.48; H 0.11 3.05 0.81; C -1.11 1.34 1.45; H -0.91 1.47 2.51; C -2.02 0.34 1.00; H -2.46 -0.35 1.72; C -2.31 0.19 -0.39; H -2.99 -0.61 -0.72; C 1.58 0.12 1.17; O 2.44 0.25 1.93; C -0.17 -1.87 0.47; O -0.32 -2.98 0.76; O 1.09 -0.30 -1.84; H 0.82 -1.31 -0.73; H 2.04 -0.17 -1.72"}], "lowest_complexes_found": [{"what": "the reactants' complex", "enthalpy_over_the_free_reactants_at_298_K_kJ_mol": {"ωB97M-V": -73.8, "PW6B95-D3(BJ)": -71.4, "PBE0-D3(BJ)": -74.9, "r²SCAN-D4": -82.8, "range": "11.4 kJ/mol, 15% of their mean size", "signs": "agree"}, "entropy_at_298_K_J_mol_K": -127.7, "parting": ["O–H 0.97 Å, order 0.96"], "forming": ["Mo–O 2.33 Å, order 0.31", "Mo–H 2.76 Å, order 0.00"], "charge_on_the_first_reactants_atoms_e": -0.18}]}], "rates": {"°C": [100, 200, 300, 400], "log10_rate_constant_cm3_per_molecule_and_s": {"ωB97M-V": [-19.2, -18.0, -17.1, -16.4], "PW6B95-D3(BJ)": [-18.9, -17.7, -16.9, -16.3], "PBE0-D3(BJ)": [-17.3, -16.5, -15.9, -15.4], "r²SCAN-D4": [-14.3, -14.1, -13.9, -13.7], "range": [4.9, 3.9, 3.2, 2.7]}, "ωB97M-V_log10_chance_per_collision": [-9.9, -8.7, -7.9, -7.3], "ωB97M-V_limited_at_300_°C_by": "a saddle", "ωB97M-V_tunnelling_factor_at_the_highest_saddle": [2.7, 1.8, 1.5, 1.3]}, "doubts": ["A single product has to lose its energy in collisions, so at a reactor's low pressure the rate can be far lower, or the product may fall apart in another way.", "Some of these results are doubtful; see the notes after them."], "notes_on_the_results": {"doubts": ["The product's values are for its lowest isomer, whose new ligands are 139° apart. The path may end in a higher isomer that has them side by side, and no way between the two was sought."]}, "run_times": ["search over shapes, conformers and spins, with the learned potential OrbMol-v2, 3 runs (3 to 20 atoms): 13 to 143 s each on 4 vCPUs (AMD EPYC, Intel Xeon).", "ωB97X-D3(BJ) relaxations and vibrations, and single points in four functionals, in PySCF, 2 runs (17 to 20 atoms): 4,476 to 5,969 s each on 8 vCPUs (AMD EPYC).", "ωB97X-D3(BJ) relaxations and vibrations, and single points in four functionals, in PySCF (3 atoms): 18 s on 4 vCPUs (AMD EPYC).", "search for a reaction's path, with the learned potential OrbMol-v2, 3 runs (20 atoms): 396 to 929 s each on 16 vCPUs (AMD EPYC, Intel Xeon).", "ωB97X-D3(BJ) saddle search and vibrations, and single points in four functionals, in PySCF (20 atoms): 2,661 s on 8 vCPUs (AMD EPYC).", "ωB97X-D3(BJ) relaxation of a complex, its vibrations, and single points in four functionals, in PySCF (20 atoms): 2,819 s on 8 vCPUs (AMD EPYC)."]}